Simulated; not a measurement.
{"material": "Fd-3m La₂Zr₂O₇(110) on F-43m BN(110)", "family": "junctions of semiconductors and insulators", "design": {"substrate": "BN F-43m", "film": "La2Zr2O7", "fit": 1}, "method": "One abrupt interface between two stoichiometric slabs in vacuum, at 0 K, with the film strained to the substrate. Indices are on the axes of each space group's standard setting. Each crystal was relaxed beforehand in r²SCAN+rVV10 in VASP. The learned potential PET-MAD ranked its faces and endings, and with D3 chose the arrangement, and but for magnetic metals and some other magnets set the film's thinning and inner displacements and each slab's far face, which DFT holds as they are. r²SCAN+rVV10 in our DFT code (PAW, 480 eV, dipole correction) relaxed up to 6 Å on each side of the interface, and the same atoms of each slab alone, for up to three pairs of endings. The values are those of the pair with the highest work of separation less the cost of its two cuts, which is the potential's less what the bare slabs gain in DFT. Band edges are those of the unstrained bulk crystals in HSE06, plus any spin–orbit shift from r²SCAN in VASP, lined up by the atoms' potentials in each slab's middle, and followed to the interface along any field there.", "check_against_measurements": {"summary": "The valence offsets were compared with published measurements on 103 pairs, whatever face was measured, and the conduction offsets on 40, many of them derived from measured gaps. They were 0.91 and 0.93 eV off (root mean square). Half of the valence offsets were within 0.38 eV, but 19 missed by over 1 eV, and the worst by 3.9 eV. Sorted afterwards, those with a face that is said to be made neutral by a partly filled plane, or with a warning of a field, did no better than predicting no change, and those with a gap of over 6 eV were about 1.2 eV off. The work and the dipole are unchecked. About a fifth of the library was added after this comparison: most of its magnets, ordered alloys and semimetals, every crystal of over 24 atoms, and those with Pr, Nd or a noble gas.", "properties": {"valence offset": {"bar": "missed, with a mean error in a change of 0.92 eV, against a bar of 0.35 and 1.76 for predicting no change", "least_change_taken_as_resolved": "0.95 eV"}, "conduction offset": {"bar": "missed, with a mean error in a change of 0.70 eV, against a bar of 0.35 and 1.42 for predicting no change", "least_change_taken_as_resolved": "0.95 eV"}}}, "known_limit": "Our DFT code often warns that a k-mesh, which is shifted off Γ, lacks the crystal's symmetry. For 107 bulk crystals with that warning, the HSE06 gaps were within 0.1 eV of VASP's. Its effect on the slabs is untested.", "warnings": ["Nothing tests how far the two crystals would react in time, or whether this interface could be grown. Other faces, endings or oxygen contents can give very different values."], "caution": "Some of these results are doubtful; see the notes after them.", "substrate": {"formula": "BN", "space_group": "F-43m", "lattice_lengths_A": [3.611, 3.611, 3.611], "face": "(110)", "cells_in_the_ending": 1, "outer_planes_before_relaxing": "BN, BN at 1.3 Å, BN at 2.6 Å", "on_the_relaxed_bare_face": "each element's outermost atom lies at a depth of 0.0 Å for N and 0.2 Å for B", "hse06_gap_eV": 5.79, "r2scan_rvv10_gap_without_spin_orbit_coupling_eV": 4.96, "spin_orbit_coupling_included": false, "bare_ionisation_energy_eV": 7.96, "bare_electron_affinity_eV": 2.16}, "film": {"formula": "La2Zr2O7", "space_group": "Fd-3m", "lattice_lengths_A": [10.784, 10.784, 10.784], "face": "(110)", "cells_in_the_ending": 1, "outer_planes_before_relaxing": "O₂, LaZr at 0.3 Å, O₂ at 0.7 Å, La₂Zr₂O₆ at 2.2 Å (the cut goes through a plane of O₄, and leaves it partly filled, with O₂)", "on_the_relaxed_bare_face": "each element's outermost atom lies at a depth of 0.0 Å for O, 0.2 Å for La and 0.3 Å for Zr", "note": "The lattice lengths are the unstrained crystal's, and the bare levels the strained film's.", "hse06_gap_eV": 5.55, "r2scan_rvv10_gap_without_spin_orbit_coupling_eV": 4.49, "spin_orbit_coupling_included": true, "bare_ionisation_energy_eV": 6.66, "bare_electron_affinity_eV": 1.11}, "fit": "1 cell of La₂Zr₂O₇(110) on 9 of BN(110), with [1-10] along [1-1-4], in 83.0 Å² and 308 atoms; the film is strained by +0.4% and +0.4% in the plane and −0.2% along its normal", "values": {"valence_offset_eV": -0.91, "conduction_offset_eV": -1.15, "work_of_separation_J_per_m2": 1.06, "shortest_distance_across_A": 1.46, "interface_dipole_eV": -2.21, "alignment": "staggered (type II), with the lower conduction edge in La₂Zr₂O₇ and the higher valence edge in BN"}, "standard_errors": {}, "definitions": {"valence_offset_eV": "The film's valence edge less the substrate's.", "conduction_offset_eV": "The film's conduction edge less the substrate's.", "work_of_separation_J_per_m2": "The energy to part the interface into two relaxed slabs, with the film still strained.", "shortest_distance_across_A": "The shortest distance between an atom of the substrate and one of the film.", "interface_dipole_eV": "How far joining raises the film's levels against the substrate's, from where a common vacuum level puts them."}, "search": ["the learned potential PET-MAD, with D3's dispersion, relaxed 32 placings, and has a work of separation of 1.06 J/m² for this one", "BN ends, before relaxing and in one cell of its face, in BN, BN at 1.3 Å, BN at 2.6 Å", "La₂Zr₂O₇ ends, before relaxing and in one cell of its face, in O₂, LaZr at 0.3 Å, O₂ at 0.7 Å, La₂Zr₂O₆ at 2.2 Å (the cut goes through a plane of O₄, and leaves it partly filled, with O₂)"], "other_endings": [], "bonding": "shortest distance across 1.46 Å (O–B, the film's atom first); contacts within 1.17 times their covalent radii and 0.7 Å of both atoms' shortest: O–B 2.4 per nm² at 1.46–1.47 Å, Zr–N 1.2 per nm² at 2.20 Å, La–N 2.4 per nm² at 2.45–2.89 Å, La–B 1.2 per nm² at 2.86 Å, Zr–B 1.2 per nm² at 2.87 Å", "structure": {"cell_A": [[2.553, 7.221, 0.0], [-10.212, 3.611, 0.0], [0.0, 0.0, 48.0]], "symbols": "B N B N B N B N B N B N B N B N B N B N B N B N B N B N B N B N B N B N B N B N B N B N B N B N B N B N B N B N B N B N B N B N B N B N B N B N B N B N B N B N B N B N B N B N B N B N B N B N B N B N B N B N B N B N B N B N B N B N B N B N B N B N B N B N B N B N B N B N B N B N B N B N B N B N B N B N B N B N B N B N B N B N B N B N B N B N B N B N B N B N B N B N B N B N B N B N B N B N B N O O La Zr O O La La Zr Zr O O O O O O O O O O La La Zr Zr O O O O La La Zr Zr O O O O O O O O O O La La Zr Zr O O O O La La Zr Zr O O O O O O O O O O La La Zr Zr O O O O La La Zr Zr O O O O O O O O O O La La Zr Zr O O O O La La Zr Zr O O O O O O O O La Zr O O", "substrate_atoms": 198, "positions_from_the_learned_potential_A": [[-7.66, 7.03, 7.32], [-6.38, 6.38, 7.1], [-6.38, 5.41, 8.32], [-7.66, 4.53, 8.34], [-7.66, 3.61, 9.66], [-6.38, 6.32, 9.65], [-6.38, 5.42, 10.92], [-7.66, 4.51, 10.92], [-7.66, 7.22, 12.19], [-6.38, 6.32, 12.19], [-6.38, 5.42, 13.47], [-7.66, 4.51, 13.47], [-7.66, 3.61, 14.75], [-6.38, 6.32, 14.75], [-6.38, 5.42, 16.02], [-7.66, 4.51, 16.02], [-7.67, 3.61, 17.28], [-6.39, 6.32, 17.31], [-6.4, 5.44, 18.65], [-7.66, 4.55, 18.61], [-7.64, 3.39, 19.6], [-6.39, 6.37, 19.9], [-7.66, 10.64, 7.32], [-6.38, 9.99, 7.1], [-6.38, 9.02, 8.32], [-7.66, 8.14, 8.34], [-7.66, 7.22, 9.66], [-6.38, 9.93, 9.65], [-6.38, 9.03, 10.92], [-7.66, 8.12, 10.92], [-10.21, 3.61, 12.19], [-6.38, 9.93, 12.19], [-6.38, 9.03, 13.47], [-7.66, 8.12, 13.47], [-7.66, 7.22, 14.75], [-6.38, 9.93, 14.75], [-6.38, 9.03, 16.02], [-7.66, 8.12, 16.02], [-7.66, 7.23, 17.32], [-6.38, 9.93, 17.29], [-6.39, 9.01, 18.6], [-7.67, 8.13, 18.6], [-7.7, 7.19, 19.98], [-6.32, 9.92, 19.78], [-5.11, 7.03, 7.32], [-3.83, 6.38, 7.1], [-3.83, 5.41, 8.32], [-5.11, 4.53, 8.34], [-5.11, 3.61, 9.66], [-3.83, 6.32, 9.65], [-3.83, 5.42, 10.92], [-5.11, 4.51, 10.92], [-5.11, 7.22, 12.19], [-3.83, 6.32, 12.19], [-3.83, 5.42, 13.47], [-5.11, 4.51, 13.47], [-5.11, 3.61, 14.75], [-3.83, 6.32, 14.75], [-3.83, 5.42, 16.02], [-5.11, 4.51, 16.02], [-5.12, 3.61, 17.27], [-3.83, 6.32, 17.28], [-3.84, 5.42, 18.6], [-5.11, 4.54, 18.6], [-5.11, 3.43, 19.62], [-3.82, 6.37, 19.85], [-7.66, 3.42, 7.32], [-6.38, 2.76, 7.1], [-3.83, 9.02, 8.32], [-5.11, 8.14, 8.34], [-5.11, 7.22, 9.66], [-6.38, 2.71, 9.65], [-3.83, 9.03, 10.92], [-5.11, 8.12, 10.92], [-7.66, 3.61, 12.19], [-6.38, 2.71, 12.19], [-3.83, 9.03, 13.47], [-5.11, 8.12, 13.47], [-5.11, 7.22, 14.75], [-6.38, 2.71, 14.75], [-3.83, 9.03, 16.02], [-5.11, 8.12, 16.02], [-5.12, 7.21, 17.27], [-6.38, 2.71, 17.29], [-3.83, 9.01, 18.62], [-5.1, 8.12, 18.59], [-5.12, 7.02, 19.64], [-6.36, 2.77, 19.86], [-2.55, 7.03, 7.32], [-1.28, 6.38, 7.1], [-1.28, 5.41, 8.32], [-2.55, 4.53, 8.34], [-2.55, 3.61, 9.66], [-1.28, 6.32, 9.65], [-1.28, 5.42, 10.92], [-2.55, 4.51, 10.92], [-2.55, 7.22, 12.19], [-1.28, 6.32, 12.19], [-1.28, 5.42, 13.47], [-2.55, 4.51, 13.47], [-2.55, 3.61, 14.75], [-1.28, 6.32, 14.75], [-1.28, 5.42, 16.02], [-2.55, 4.51, 16.02], [-2.56, 3.61, 17.26], [-1.28, 6.32, 17.29], [-1.28, 5.41, 18.58], [-2.56, 4.55, 18.58], [-2.58, 3.45, 19.57], [-1.27, 6.38, 19.82], [-5.11, 3.42, 7.32], [-3.83, 2.76, 7.1], [-3.83, 1.8, 8.32], [-2.55, 8.14, 8.34], [-2.55, 7.22, 9.66], [-3.83, 2.71, 9.65], [-3.83, 1.81, 10.92], [-2.55, 8.12, 10.92], [-5.11, 3.61, 12.19], [-3.83, 2.71, 12.19], [-3.83, 1.81, 13.47], [-2.55, 8.12, 13.47], [-2.55, 7.22, 14.75], [-3.83, 2.71, 14.75], [-3.83, 1.81, 16.02], [-2.55, 8.12, 16.02], [-2.56, 7.22, 17.27], [-3.84, 2.71, 17.29], [-3.83, 1.8, 18.59], [-2.55, 8.14, 18.6], [-2.56, 7.03, 19.61], [-3.83, 2.77, 19.84], [-0.0, 3.42, 7.32], [-8.94, 6.38, 7.1], [-8.94, 5.41, 8.32], [-0.0, 0.92, 8.34], [-7.66, 10.83, 9.66], [-8.94, 6.32, 9.65], [-8.94, 5.42, 10.92], [0.0, 0.9, 10.92], [0.0, 3.61, 12.19], [-8.94, 6.32, 12.19], [-8.94, 5.42, 13.47], [0.0, 0.9, 13.47], [-7.66, 10.83, 14.75], [-8.94, 6.32, 14.75], [-8.94, 5.42, 16.02], [0.0, 0.9, 16.02], [-10.2, 3.61, 17.31], [-8.94, 6.31, 17.3], [-8.96, 5.41, 18.62], [0.0, 0.91, 18.62], [-7.58, 10.7, 19.95], [-9.0, 6.36, 19.85], [-0.0, 7.03, 7.32], [1.28, 6.38, 7.1], [1.28, 5.41, 8.32], [-0.0, 4.53, 8.34], [0.0, 3.61, 9.66], [1.28, 6.32, 9.65], [1.28, 5.42, 10.92], [0.0, 4.51, 10.92], [0.0, 7.22, 12.19], [1.28, 6.32, 12.19], [1.28, 5.42, 13.47], [0.0, 4.51, 13.47], [0.0, 3.61, 14.75], [1.28, 6.32, 14.75], [1.28, 5.42, 16.02], [0.0, 4.51, 16.02], [0.0, 3.6, 17.25], [1.28, 6.32, 17.29], [1.3, 5.4, 18.56], [-0.01, 4.53, 18.55], [0.0, 3.43, 19.52], [1.25, 6.34, 19.79], [-2.55, 3.42, 7.32], [-1.28, 2.76, 7.1], [-1.28, 1.8, 8.32], [-2.55, 0.92, 8.34], [0.0, 7.22, 9.66], [-1.28, 2.71, 9.65], [-1.28, 1.81, 10.92], [0.0, 8.12, 10.92], [-2.55, 3.61, 12.19], [-1.28, 2.71, 12.19], [-1.28, 1.81, 13.47], [-2.55, 0.9, 13.47], [0.0, 7.22, 14.75], [-1.28, 2.71, 14.75], [-1.28, 1.81, 16.02], [-2.55, 0.9, 16.02], [0.01, 7.21, 17.26], [-1.28, 2.7, 17.28], [-1.26, 1.77, 18.56], [-2.56, 0.93, 18.58], [-0.01, 7.04, 19.57], [-1.3, 2.79, 19.78], [-8.42, 7.51, 40.9], [-9.83, 3.5, 40.9], [-0.3, 2.41, 40.67], [1.31, 5.88, 40.58], [0.36, 7.81, 40.36], [-0.64, 4.98, 40.35], [-8.43, 3.25, 38.9], [-7.17, 6.83, 38.89], [-3.2, 1.29, 38.74], [-1.87, 5.07, 38.73], [-9.29, 5.57, 38.87], [-5.39, 8.25, 38.76], [-2.13, 7.1, 38.79], [-2.0, 2.99, 39.0], [1.96, 5.65, 38.75], [-6.37, 4.54, 38.83], [0.43, 7.89, 37.21], [-4.5, 2.23, 37.4], [-3.47, 5.16, 37.39], [-0.64, 4.87, 37.21], [-3.96, 7.75, 37.09], [-0.02, 2.29, 36.84], [1.22, 5.92, 36.84], [-5.32, 4.16, 37.07], [-8.35, 7.59, 36.59], [-5.99, 6.07, 36.57], [-7.04, 3.1, 36.56], [-7.28, 10.62, 36.59], [-2.05, 5.04, 35.03], [-3.33, 1.43, 35.03], [-7.16, 6.84, 35.03], [-8.44, 3.23, 35.03], [-2.69, 7.29, 35.03], [-1.42, 2.79, 35.03], [-8.62, 5.33, 35.03], [-5.7, 8.36, 35.04], [-4.42, 3.83, 35.03], [0.31, 6.24, 35.03], [-6.0, 6.08, 33.45], [-8.32, 7.61, 33.46], [-7.27, 10.6, 33.46], [-7.05, 3.09, 33.46], [-0.14, 2.33, 33.13], [-3.97, 7.75, 33.13], [-5.25, 4.14, 33.13], [1.14, 5.94, 33.13], [-4.49, 2.19, 32.8], [0.38, 7.89, 32.81], [-0.66, 4.9, 32.8], [-3.44, 5.18, 32.8], [-8.44, 3.23, 31.23], [-7.16, 6.84, 31.23], [-3.33, 1.43, 31.23], [-2.05, 5.04, 31.23], [-9.07, 5.49, 31.23], [-5.25, 8.2, 31.23], [-2.24, 7.14, 31.22], [-1.87, 2.94, 31.23], [1.96, 5.64, 31.23], [-6.07, 4.44, 31.23], [0.38, 7.88, 29.65], [-4.49, 2.2, 29.65], [-3.44, 5.18, 29.65], [-0.66, 4.9, 29.65], [-3.97, 7.75, 29.32], [-0.14, 2.33, 29.32], [1.14, 5.94, 29.32], [-5.25, 4.14, 29.32], [-8.32, 7.61, 29.0], [-6.0, 6.08, 29.0], [-7.05, 3.09, 28.99], [-7.27, 10.6, 29.0], [-2.05, 5.04, 27.42], [-3.33, 1.43, 27.42], [-7.16, 6.84, 27.42], [-8.44, 3.23, 27.42], [-2.69, 7.29, 27.42], [-1.42, 2.79, 27.42], [-8.62, 5.33, 27.42], [-5.7, 8.36, 27.42], [-4.42, 3.83, 27.42], [0.31, 6.24, 27.42], [-6.05, 6.05, 25.85], [-8.4, 7.67, 25.96], [-7.36, 10.65, 25.95], [-7.14, 3.14, 25.81], [0.11, 2.3, 25.65], [-4.08, 7.73, 25.46], [-5.35, 4.15, 25.42], [1.2, 5.94, 25.56], [-4.65, 2.13, 25.22], [0.36, 7.94, 25.17], [-0.7, 4.85, 25.21], [-3.49, 5.19, 25.2], [-8.3, 3.23, 23.39], [-6.96, 6.7, 23.19], [-3.46, 1.31, 23.77], [-2.03, 5.08, 23.76], [-9.06, 5.53, 23.63], [-5.36, 8.23, 23.65], [-2.33, 7.07, 23.59], [-2.6, 3.14, 23.3], [-8.14, 9.32, 23.65], [-6.22, 4.44, 23.55], [0.19, 7.72, 22.27], [-0.51, 4.73, 22.37], [-0.64, 2.28, 22.06], [1.09, 5.88, 21.92], [-7.85, 7.9, 21.25], [-10.1, 3.86, 21.36]], "relaxed_positions_A": [[-7.66, 7.03, 7.32], [-6.38, 6.38, 7.1], [-6.38, 5.41, 8.32], [-7.66, 4.53, 8.34], [-7.66, 3.61, 9.66], [-6.38, 6.32, 9.65], [-6.38, 5.42, 10.92], [-7.66, 4.51, 10.92], [-7.66, 7.22, 12.19], [-6.38, 6.32, 12.19], [-6.38, 5.42, 13.47], [-7.66, 4.51, 13.47], [-7.66, 3.61, 14.75], [-6.38, 6.32, 14.75], [-6.38, 5.42, 16.02], [-7.66, 4.51, 16.02], [-7.66, 3.61, 17.29], [-6.38, 6.32, 17.31], [-6.4, 5.45, 18.66], [-7.66, 4.55, 18.63], [-7.65, 3.41, 19.62], [-6.38, 6.36, 19.93], [-7.66, 10.64, 7.32], [-6.38, 9.99, 7.1], [-6.38, 9.02, 8.32], [-7.66, 8.14, 8.34], [-7.66, 7.22, 9.66], [-6.38, 9.93, 9.65], [-6.38, 9.03, 10.92], [-7.66, 8.12, 10.92], [-10.21, 3.61, 12.19], [-6.38, 9.93, 12.19], [-6.38, 9.03, 13.47], [-7.66, 8.12, 13.47], [-7.66, 7.22, 14.75], [-6.38, 9.93, 14.75], [-6.38, 9.03, 16.02], [-7.66, 8.12, 16.02], [-7.66, 7.22, 17.33], [-6.37, 9.93, 17.28], [-6.38, 9.0, 18.62], [-7.67, 8.13, 18.61], [-7.7, 7.2, 19.99], [-6.3, 9.91, 19.8], [-5.11, 7.03, 7.32], [-3.83, 6.38, 7.1], [-3.83, 5.41, 8.32], [-5.11, 4.53, 8.34], [-5.11, 3.61, 9.66], [-3.83, 6.32, 9.65], [-3.83, 5.42, 10.92], [-5.11, 4.51, 10.92], [-5.11, 7.22, 12.19], [-3.83, 6.32, 12.19], [-3.83, 5.42, 13.47], [-5.11, 4.51, 13.47], [-5.11, 3.61, 14.75], [-3.83, 6.32, 14.75], [-3.83, 5.42, 16.02], [-5.11, 4.51, 16.02], [-5.11, 3.61, 17.29], [-3.83, 6.32, 17.29], [-3.84, 5.42, 18.61], [-5.11, 4.54, 18.61], [-5.1, 3.44, 19.63], [-3.82, 6.37, 19.86], [-7.66, 3.42, 7.32], [-6.38, 2.76, 7.1], [-3.83, 9.02, 8.32], [-5.11, 8.14, 8.34], [-5.11, 7.22, 9.66], [-6.38, 2.71, 9.65], [-3.83, 9.03, 10.92], [-5.11, 8.12, 10.92], [-7.66, 3.61, 12.19], [-6.38, 2.71, 12.19], [-3.83, 9.03, 13.47], [-5.11, 8.12, 13.47], [-5.11, 7.22, 14.75], [-6.38, 2.71, 14.75], [-3.83, 9.03, 16.02], [-5.11, 8.12, 16.02], [-5.11, 7.21, 17.29], [-6.38, 2.71, 17.3], [-3.83, 9.01, 18.62], [-5.09, 8.11, 18.59], [-5.12, 7.03, 19.66], [-6.36, 2.76, 19.84], [-2.55, 7.03, 7.32], [-1.28, 6.38, 7.1], [-1.28, 5.41, 8.32], [-2.55, 4.53, 8.34], [-2.55, 3.61, 9.66], [-1.28, 6.32, 9.65], [-1.28, 5.42, 10.92], [-2.55, 4.51, 10.92], [-2.55, 7.22, 12.19], [-1.28, 6.32, 12.19], [-1.28, 5.42, 13.47], [-2.55, 4.51, 13.47], [-2.55, 3.61, 14.75], [-1.28, 6.32, 14.75], [-1.28, 5.42, 16.02], [-2.55, 4.51, 16.02], [-2.56, 3.6, 17.27], [-1.28, 6.31, 17.29], [-1.27, 5.41, 18.6], [-2.56, 4.55, 18.58], [-2.57, 3.46, 19.59], [-1.27, 6.37, 19.83], [-5.11, 3.42, 7.32], [-3.83, 2.76, 7.1], [-3.83, 1.8, 8.32], [-2.55, 8.14, 8.34], [-2.55, 7.22, 9.66], [-3.83, 2.71, 9.65], [-3.83, 1.81, 10.92], [-2.55, 8.12, 10.92], [-5.11, 3.61, 12.19], [-3.83, 2.71, 12.19], [-3.83, 1.81, 13.47], [-2.55, 8.12, 13.47], [-2.55, 7.22, 14.75], [-3.83, 2.71, 14.75], [-3.83, 1.81, 16.02], [-2.55, 8.12, 16.02], [-2.56, 7.21, 17.27], [-3.83, 2.7, 17.29], [-3.83, 1.8, 18.61], [-2.55, 8.14, 18.6], [-2.55, 7.04, 19.63], [-3.82, 2.78, 19.85], [-0.0, 3.42, 7.32], [-8.94, 6.38, 7.1], [-8.94, 5.41, 8.32], [-0.0, 0.92, 8.34], [-7.66, 10.83, 9.66], [-8.94, 6.32, 9.65], [-8.94, 5.42, 10.92], [0.0, 0.9, 10.92], [0.0, 3.61, 12.19], [-8.94, 6.32, 12.19], [-8.94, 5.42, 13.47], [0.0, 0.9, 13.47], [-7.66, 10.83, 14.75], [-8.94, 6.32, 14.75], [-8.94, 5.42, 16.02], [0.0, 0.9, 16.02], [-10.2, 3.61, 17.32], [-8.94, 6.31, 17.3], [-8.96, 5.41, 18.64], [-0.0, 0.9, 18.63], [-7.57, 10.7, 19.96], [-9.01, 6.36, 19.86], [-0.0, 7.03, 7.32], [1.28, 6.38, 7.1], [1.28, 5.41, 8.32], [-0.0, 4.53, 8.34], [0.0, 3.61, 9.66], [1.28, 6.32, 9.65], [1.28, 5.42, 10.92], [0.0, 4.51, 10.92], [0.0, 7.22, 12.19], [1.28, 6.32, 12.19], [1.28, 5.42, 13.47], [0.0, 4.51, 13.47], [0.0, 3.61, 14.75], [1.28, 6.32, 14.75], [1.28, 5.42, 16.02], [0.0, 4.51, 16.02], [0.01, 3.6, 17.26], [1.28, 6.32, 17.29], [1.3, 5.41, 18.58], [0.0, 4.54, 18.56], [0.01, 3.45, 19.54], [1.25, 6.34, 19.81], [-2.55, 3.42, 7.32], [-1.28, 2.76, 7.1], [-1.28, 1.8, 8.32], [-2.55, 0.92, 8.34], [0.0, 7.22, 9.66], [-1.28, 2.71, 9.65], [-1.28, 1.81, 10.92], [0.0, 8.12, 10.92], [-2.55, 3.61, 12.19], [-1.28, 2.71, 12.19], [-1.28, 1.81, 13.47], [-2.55, 0.9, 13.47], [0.0, 7.22, 14.75], [-1.28, 2.71, 14.75], [-1.28, 1.81, 16.02], [-2.55, 0.9, 16.02], [0.0, 7.2, 17.26], [-1.28, 2.71, 17.28], [-1.26, 1.77, 18.58], [-2.55, 0.92, 18.59], [-0.01, 7.05, 19.6], [-1.29, 2.79, 19.79], [-8.4, 7.52, 40.95], [-9.8, 3.51, 40.96], [-0.27, 2.42, 40.73], [1.34, 5.9, 40.64], [0.39, 7.82, 40.41], [-0.62, 4.99, 40.41], [-8.4, 3.27, 38.96], [-7.14, 6.84, 38.95], [-3.18, 1.3, 38.79], [-1.84, 5.08, 38.79], [-9.27, 5.58, 38.92], [-5.37, 8.26, 38.82], [-2.1, 7.11, 38.84], [-1.98, 3.01, 39.05], [1.99, 5.66, 38.81], [-6.34, 4.55, 38.89], [0.46, 7.9, 37.27], [-4.48, 2.24, 37.45], [-3.44, 5.17, 37.44], [-0.61, 4.89, 37.26], [-3.94, 7.76, 37.14], [0.0, 2.3, 36.89], [1.24, 5.93, 36.9], [-5.3, 4.18, 37.12], [-8.32, 7.61, 36.64], [-5.97, 6.09, 36.62], [-7.01, 3.11, 36.62], [-7.25, 10.64, 36.64], [-2.03, 5.05, 35.09], [-3.3, 1.44, 35.09], [-7.13, 6.86, 35.09], [-8.41, 3.25, 35.09], [-2.66, 7.31, 35.09], [-1.39, 2.8, 35.09], [-8.59, 5.35, 35.09], [-5.67, 8.37, 35.09], [-4.39, 3.85, 35.09], [0.34, 6.25, 35.09], [-5.97, 6.09, 33.51], [-8.29, 7.63, 33.51], [-7.25, 10.61, 33.51], [-7.02, 3.11, 33.51], [-0.11, 2.35, 33.18], [-3.94, 7.76, 33.18], [-5.22, 4.15, 33.18], [1.16, 5.96, 33.18], [-4.47, 2.21, 32.86], [0.41, 7.9, 32.86], [-0.64, 4.91, 32.86], [-3.42, 5.19, 32.86], [-8.41, 3.25, 31.28], [-7.13, 6.86, 31.28], [-3.3, 1.44, 31.28], [-2.03, 5.05, 31.28], [-9.05, 5.5, 31.28], [-5.22, 8.21, 31.28], [-2.21, 7.15, 31.28], [-1.84, 2.95, 31.29], [1.99, 5.65, 31.28], [-6.04, 4.45, 31.28], [0.41, 7.9, 29.7], [-4.46, 2.21, 29.71], [-3.42, 5.2, 29.71], [-0.64, 4.91, 29.71], [-3.94, 7.76, 29.38], [-0.11, 2.34, 29.38], [1.16, 5.95, 29.38], [-5.22, 4.15, 29.38], [-8.3, 7.62, 29.05], [-5.97, 6.09, 29.06], [-7.02, 3.11, 29.05], [-7.25, 10.61, 29.05], [-2.03, 5.05, 27.48], [-3.3, 1.44, 27.48], [-7.13, 6.86, 27.48], [-8.41, 3.25, 27.48], [-2.66, 7.31, 27.48], [-1.39, 2.8, 27.48], [-8.59, 5.35, 27.47], [-5.67, 8.37, 27.48], [-4.39, 3.85, 27.48], [0.34, 6.25, 27.48], [-6.01, 6.05, 25.91], [-8.38, 7.69, 26.04], [-7.28, 10.66, 25.94], [-7.09, 3.13, 25.87], [0.13, 2.35, 25.7], [-4.04, 7.73, 25.52], [-5.3, 4.15, 25.48], [1.23, 5.96, 25.61], [-4.61, 2.14, 25.28], [0.41, 7.96, 25.23], [-0.67, 4.87, 25.26], [-3.46, 5.2, 25.25], [-8.32, 3.23, 23.61], [-6.9, 6.68, 23.19], [-3.42, 1.33, 23.82], [-2.0, 5.09, 23.8], [-9.03, 5.57, 23.67], [-5.34, 8.23, 23.71], [-2.28, 7.09, 23.66], [-2.52, 3.14, 23.37], [-8.11, 9.32, 23.7], [-6.19, 4.44, 23.61], [0.23, 7.72, 22.31], [-0.47, 4.74, 22.4], [-0.58, 2.29, 22.08], [1.14, 5.88, 21.96], [-7.83, 7.89, 21.28], [-10.07, 3.87, 21.37]], "largest_force_eV_per_A": 0.249}, "notes_on_the_results": {"warnings": ["La₂Zr₂O₇'s bare levels, and so the dipole, are those of its partly filled plane, and may be far from a real surface's. So may the line-up, where the crystals hardly bond."]}, "run_times": ["structure search with the learned potential PET-MAD and D3 (308 atoms): 1,364 s on 16 vCPUs (AMD EPYC).", "r²SCAN+rVV10 potentials and edges of a bulk crystal in our DFT code, 2 runs (2 to 22 atoms): 5 to 9 s each on 16 vCPUs (AMD EPYC).", "HSE06 band edges of a bulk crystal in our DFT code (2 atoms): 6 s on 16 vCPUs (AMD EPYC).", "HSE06 band edges of a bulk crystal in our DFT code (22 atoms): 13 s on 60 vCPUs (AMD EPYC).", "r²SCAN+rVV10 relaxation of a slab in our DFT code, 3 runs (110 to 308 atoms): 76 to 1,153 s each on 16 vCPUs (AMD EPYC).", "r²SCAN+rVV10 single point of a slab in our DFT code, 3 runs (110 to 308 atoms): 61 to 289 s each on 16 vCPUs (AMD EPYC, Intel Xeon)."]}